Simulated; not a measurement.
{"series": "Thermal ALD from Co(EtCp)2 and SiH2I2", "what_changes": "the film or its face", "about": "These values are gathered from the members' own records, and the series may have further members that aren't given here. A pair of members is compared in the methods that have both. The methods disagree on it if two put it in opposite orders, each by more than any stated margin, and it's otherwise too close to tell if one is within that margin. Signs are counted likewise. A percentage is null where the mean size is within the margin. Agreement between methods doesn't show that they're right.", "quantities": [{"quantity": "the lowest temperature at which the precursor by itself goes on depositing its metal, or a carbide, nitride, oxide or phosphide of it, in K", "methods_and_checks": ["Our own mean-field simulations of thermal ALD on one face of the film, every 25 °C from 50 to 650 °C, with rate constants from plane-wave DFT: rev-vdW-DF2's structures and vibrations, and each functional's single points. Doses are 10 Pa of the precursor for 2 s and 100 Pa of each co-reactant for 10 s. optB88-vdW is close kin to rev-vdW-DF2, and RPBE has no dispersion, which can give a molecule a false barrier to landing. The model has only the film's own surface and buries free carbon only where a quantity says so, so it can miss the decomposition that ends a real window. It assumes that by-products never return, so that an uphill cycle can run, that a dose of Si or B limits itself, and that just one layer of a compound film can react in a cycle, and mixes freely. It also assumes that H and a co-reactant's own species don't crowd the precursor's, though in DFT's layers they do. Many windows rest on that, so a note gives rev-vdW-DF2's value with shared crowding where it differs. Each cycle has its own list of steps, whose choice can change a carbon-bearing precursor's growth hundreds of times, and decide whether there is any. A full layer can jam, since a step's products need their whole size in it, which can give a false lack of growth. Growth can be very sensitive to those sizes: making one residue 7% smaller cut one cycle's a hundredfold, and giving fragments that differ only in H their own sizes, in place of one, moved some onsets by over 200 K, in several functionals alike. Growth counts as the film's where it's near its composition, the precursor doesn't go on depositing with its residues, and no one foreign solid stays favoured, with over one atom a nm² of its foreign elements on the face, through all the doses (in unlimited growth, the precursor's) of the last cycle, or of most of the last ones where they swing. One usually is after some dose, so a real film may be impure. Growth doesn't count as self-limited where a longer dose of the precursor, or of a co-reactant with Al or Zn, was found to raise the deposit steeply, to several layers. All four functionals put every checked deposition from a halide, a carbonyl or RuO4 too far uphill, by about half of its enthalpy's mean size, so a lack of growth, or etching, may be false even where they agree. This model missed our pass mark against published processes (70% of each outcome right, and temperatures within 50 K, better than guessing their median and 75% in order). So did an earlier version, whose cases guided its changes. It ran at its own doses, on flat faces, and is fitted to no case, but wasn't built blind to any. Growth counted, self-limited or not, at any temperature that the paper tried, unless one foreign solid stayed favoured. The figures are rev-vdW-DF2's. Its new cases are too few for a pass. Of 6 processes that grew the metal, it grew it in 3, but all of those are just old cases with one more dose. In 6 that grew an oxide or a nitride, it grew no metal, but nothing else either. For 7 precursors, its temperatures of decomposition were a mean 219 K from the published ones (42% of the absolute temperature; +162 K with its sign), or 120 K (23%; +40 K) if their carbon can become graphite, against 85 K for guessing their median. Many of the published ones are only upper bounds, and one is disputed. On the old cases, which are no test of the changes, it grew the metal in 19 of the 24 that did (RPBE in 4, and rev-vdW-DF2 in 2 if every adsorbate crowds every other), and wrongly in 3 of the 11 that didn't. It was off by 78 K (16%; +58 K) in 18 lowest reported temperatures of growth, against 47 K for guessing, and by 267 K (50%; +255 K) in 8 of decomposition, or 126 K (24%; +37 K) with graphite, against 86 K. Temperatures outside 50 to 650 °C count as those ends, and without graphite 9 of the 15 precursors didn't decompose below 650 °C. Most of the processes that grew the metal burn the ligands of Ru, Rh or Ir, and none confirms the model's growth from a chloride, or of a silicide or an aluminide. The model also missed our pass mark on published processes for Co, Cu, Ni, Pt, W and four nitrides, with no silicide or aluminide among them. They were listed beforehand, but the model was then changed after runs on closely related cycles, and a few weren't calculated. In rev-vdW-DF2 it grew the metal in 13 of 15 that did (7 if every adsorbate crowds every other, and 4 in RPBE), though two of those were only a Cu precursor's own decomposition. The count stayed at 13 until more of nitrogen's steps were added, which made it 14, but that came after these results had been seen, so the gain is no test. It grew the metal in just 2 of 12 more that had been set aside as poorer tests. It grew a conducting nitride in 2 of 10 that did, and only from 450 °C. Of 28 that gave an oxide, another nitride or nothing, it wrongly grew the conductor in 11 (4 with that crowding), and nothing in 14. With O₂ or O₃ as the only co-reactant, all 12 processes of Co, Cu, Ni and W really gave oxides, but it gave the metal in 7. It was off by a mean 122 K (23% of the absolute temperature; +89 K with its sign) in 11 lowest reported temperatures of growth, most of all on the nitrides, against 79 K for guessing their median. In 11 temperatures of decomposition, many only bounds and none on Cu or Ni, it was off by 264 K (51%; +264 K), or 135 K (26%; +84 K) with graphite, against 66 K. Those figures count as 650 °C the 2 that didn't grow below that, and the 7 that didn't decompose (1 with graphite)."], "members": [{"member": "CoSi₂(110)", "note": "No temperature can be given in rev-vdW-DF2, r²SCAN+rVV10 and RPBE. Any metal from the precursor by itself grows at this compound face's rates, though it would soon cover the face, so such growth may be false. The precursor's carbon has no sink in the model's main runs, so any that stays shuts the face, and limits the growth by assumption. A lack of deposition by the precursor alone, or a window's upper end, is therefore no sign that it's stable. In the other limit, if its carbon can also become graphite with no barrier, which may be too easy, the precursor alone first goes on depositing at 400 °C in rev-vdW-DF2. Only bare C atoms and chains become graphite, so any other fragments can jam the face, and delay that by over 100 K.", "optB88-vdW": 798.0}, {"member": "CoSi₂(111)", "note": "No temperature can be given in RPBE. With shared crowding, 698 K. Any metal from the precursor by itself grows at this compound face's rates, though it would soon cover the face, so such growth may be false. The precursor's carbon has no sink in the model's main runs, so any that stays shuts the face, and limits the growth by assumption. A lack of deposition by the precursor alone, or a window's upper end, is therefore no sign that it's stable. In the other limit, if its carbon can also become graphite with no barrier, which may be too easy, the precursor alone first goes on depositing at 350 °C in rev-vdW-DF2. Only bare C atoms and chains become graphite, so any other fragments can jam the face, and delay that by over 100 K.", "rev-vdW-DF2": 723.0, "r²SCAN+rVV10": 873.0, "optB88-vdW": 648.0}]}, {"quantity": "the lowest temperature at which one dose of the precursor by itself leaves a C atom a nm² in broken ligands, in K", "methods_and_checks": ["Our own mean-field simulations of thermal ALD on one face of the film, every 25 °C from 50 to 650 °C, with rate constants from plane-wave DFT: rev-vdW-DF2's structures and vibrations, and each functional's single points. Doses are 10 Pa of the precursor for 2 s and 100 Pa of each co-reactant for 10 s. optB88-vdW is close kin to rev-vdW-DF2, and RPBE has no dispersion, which can give a molecule a false barrier to landing. The model has only the film's own surface and buries free carbon only where a quantity says so, so it can miss the decomposition that ends a real window. It assumes that by-products never return, so that an uphill cycle can run, that a dose of Si or B limits itself, and that just one layer of a compound film can react in a cycle, and mixes freely. It also assumes that H and a co-reactant's own species don't crowd the precursor's, though in DFT's layers they do. Many windows rest on that, so a note gives rev-vdW-DF2's value with shared crowding where it differs. Each cycle has its own list of steps, whose choice can change a carbon-bearing precursor's growth hundreds of times, and decide whether there is any. A full layer can jam, since a step's products need their whole size in it, which can give a false lack of growth. Growth can be very sensitive to those sizes: making one residue 7% smaller cut one cycle's a hundredfold, and giving fragments that differ only in H their own sizes, in place of one, moved some onsets by over 200 K, in several functionals alike. Growth counts as the film's where it's near its composition, the precursor doesn't go on depositing with its residues, and no one foreign solid stays favoured, with over one atom a nm² of its foreign elements on the face, through all the doses (in unlimited growth, the precursor's) of the last cycle, or of most of the last ones where they swing. One usually is after some dose, so a real film may be impure. Growth doesn't count as self-limited where a longer dose of the precursor, or of a co-reactant with Al or Zn, was found to raise the deposit steeply, to several layers. All four functionals put every checked deposition from a halide, a carbonyl or RuO4 too far uphill, by about half of its enthalpy's mean size, so a lack of growth, or etching, may be false even where they agree. This model missed our pass mark against published processes (70% of each outcome right, and temperatures within 50 K, better than guessing their median and 75% in order). So did an earlier version, whose cases guided its changes. It ran at its own doses, on flat faces, and is fitted to no case, but wasn't built blind to any. Growth counted, self-limited or not, at any temperature that the paper tried, unless one foreign solid stayed favoured. The figures are rev-vdW-DF2's. Its new cases are too few for a pass. Of 6 processes that grew the metal, it grew it in 3, but all of those are just old cases with one more dose. In 6 that grew an oxide or a nitride, it grew no metal, but nothing else either. For 7 precursors, its temperatures of decomposition were a mean 219 K from the published ones (42% of the absolute temperature; +162 K with its sign), or 120 K (23%; +40 K) if their carbon can become graphite, against 85 K for guessing their median. Many of the published ones are only upper bounds, and one is disputed. On the old cases, which are no test of the changes, it grew the metal in 19 of the 24 that did (RPBE in 4, and rev-vdW-DF2 in 2 if every adsorbate crowds every other), and wrongly in 3 of the 11 that didn't. It was off by 78 K (16%; +58 K) in 18 lowest reported temperatures of growth, against 47 K for guessing, and by 267 K (50%; +255 K) in 8 of decomposition, or 126 K (24%; +37 K) with graphite, against 86 K. Temperatures outside 50 to 650 °C count as those ends, and without graphite 9 of the 15 precursors didn't decompose below 650 °C. Most of the processes that grew the metal burn the ligands of Ru, Rh or Ir, and none confirms the model's growth from a chloride, or of a silicide or an aluminide. The model also missed our pass mark on published processes for Co, Cu, Ni, Pt, W and four nitrides, with no silicide or aluminide among them. They were listed beforehand, but the model was then changed after runs on closely related cycles, and a few weren't calculated. In rev-vdW-DF2 it grew the metal in 13 of 15 that did (7 if every adsorbate crowds every other, and 4 in RPBE), though two of those were only a Cu precursor's own decomposition. The count stayed at 13 until more of nitrogen's steps were added, which made it 14, but that came after these results had been seen, so the gain is no test. It grew the metal in just 2 of 12 more that had been set aside as poorer tests. It grew a conducting nitride in 2 of 10 that did, and only from 450 °C. Of 28 that gave an oxide, another nitride or nothing, it wrongly grew the conductor in 11 (4 with that crowding), and nothing in 14. With O₂ or O₃ as the only co-reactant, all 12 processes of Co, Cu, Ni and W really gave oxides, but it gave the metal in 7. It was off by a mean 122 K (23% of the absolute temperature; +89 K with its sign) in 11 lowest reported temperatures of growth, most of all on the nitrides, against 79 K for guessing their median. In 11 temperatures of decomposition, many only bounds and none on Cu or Ni, it was off by 264 K (51%; +264 K), or 135 K (26%; +84 K) with graphite, against 66 K. Those figures count as 650 °C the 2 that didn't grow below that, and the 7 that didn't decompose (1 with graphite)."], "members": [{"member": "CoSi₂(110)", "note": "None up to 923 K in RPBE. Perhaps lower in rev-vdW-DF2, r²SCAN+rVV10 and optB88-vdW. Any metal from the precursor by itself grows at this compound face's rates, though it would soon cover the face, so such growth may be false. The precursor's carbon has no sink in the model's main runs, so any that stays shuts the face, and limits the growth by assumption. A lack of deposition by the precursor alone, or a window's upper end, is therefore no sign that it's stable. In the other limit, if its carbon can also become graphite with no barrier, which may be too easy, the precursor alone first goes on depositing at 400 °C in rev-vdW-DF2. Only bare C atoms and chains become graphite, so any other fragments can jam the face, and delay that by over 100 K.", "rev-vdW-DF2": 323.0, "r²SCAN+rVV10": 323.0, "optB88-vdW": 323.0}, {"member": "CoSi₂(111)", "note": "None up to 923 K in RPBE. Any metal from the precursor by itself grows at this compound face's rates, though it would soon cover the face, so such growth may be false. The precursor's carbon has no sink in the model's main runs, so any that stays shuts the face, and limits the growth by assumption. A lack of deposition by the precursor alone, or a window's upper end, is therefore no sign that it's stable. In the other limit, if its carbon can also become graphite with no barrier, which may be too easy, the precursor alone first goes on depositing at 350 °C in rev-vdW-DF2. Only bare C atoms and chains become graphite, so any other fragments can jam the face, and delay that by over 100 K.", "rev-vdW-DF2": 398.0, "r²SCAN+rVV10": 423.0, "optB88-vdW": 423.0}], "agreement": {"margin": 25.0, "all methods": {"on_each_member's_sign": {"agree": 2, "disagree": 0}, "on_each_pair's_order": {"agree": 1, "disagree": 0}}, "r²SCAN+rVV10 against rev-vdW-DF2": {"on_each_member's_sign": {"agree": 2, "disagree": 0}, "on_each_pair's_order": {"agree": 1, "disagree": 0}, "mean_difference": 12.5, "mean_absolute_difference_as_percent_of_the_mean_size": 3.5, "mean_absolute_difference_in_changes_between_members_as_percent_of_their_mean_size": 33.3}, "optB88-vdW against rev-vdW-DF2": {"on_each_member's_sign": {"agree": 2, "disagree": 0}, "on_each_pair's_order": {"agree": 1, "disagree": 0}, "mean_difference": 12.5, "mean_absolute_difference_as_percent_of_the_mean_size": 3.5, "mean_absolute_difference_in_changes_between_members_as_percent_of_their_mean_size": 33.3}}}, {"quantity": "the lowest temperature at which the precursor by itself goes on depositing if its carbon can also become graphite with no barrier, in K", "methods_and_checks": ["Our own mean-field simulations of thermal ALD on one face of the film, every 25 °C from 50 to 650 °C, with rate constants from plane-wave DFT: rev-vdW-DF2's structures and vibrations, and each functional's single points. Doses are 10 Pa of the precursor for 2 s and 100 Pa of each co-reactant for 10 s. optB88-vdW is close kin to rev-vdW-DF2, and RPBE has no dispersion, which can give a molecule a false barrier to landing. The model has only the film's own surface and buries free carbon only where a quantity says so, so it can miss the decomposition that ends a real window. It assumes that by-products never return, so that an uphill cycle can run, that a dose of Si or B limits itself, and that just one layer of a compound film can react in a cycle, and mixes freely. It also assumes that H and a co-reactant's own species don't crowd the precursor's, though in DFT's layers they do. Many windows rest on that, so a note gives rev-vdW-DF2's value with shared crowding where it differs. Each cycle has its own list of steps, whose choice can change a carbon-bearing precursor's growth hundreds of times, and decide whether there is any. A full layer can jam, since a step's products need their whole size in it, which can give a false lack of growth. Growth can be very sensitive to those sizes: making one residue 7% smaller cut one cycle's a hundredfold, and giving fragments that differ only in H their own sizes, in place of one, moved some onsets by over 200 K, in several functionals alike. Growth counts as the film's where it's near its composition, the precursor doesn't go on depositing with its residues, and no one foreign solid stays favoured, with over one atom a nm² of its foreign elements on the face, through all the doses (in unlimited growth, the precursor's) of the last cycle, or of most of the last ones where they swing. One usually is after some dose, so a real film may be impure. Growth doesn't count as self-limited where a longer dose of the precursor, or of a co-reactant with Al or Zn, was found to raise the deposit steeply, to several layers. All four functionals put every checked deposition from a halide, a carbonyl or RuO4 too far uphill, by about half of its enthalpy's mean size, so a lack of growth, or etching, may be false even where they agree. This model missed our pass mark against published processes (70% of each outcome right, and temperatures within 50 K, better than guessing their median and 75% in order). So did an earlier version, whose cases guided its changes. It ran at its own doses, on flat faces, and is fitted to no case, but wasn't built blind to any. Growth counted, self-limited or not, at any temperature that the paper tried, unless one foreign solid stayed favoured. The figures are rev-vdW-DF2's. Its new cases are too few for a pass. Of 6 processes that grew the metal, it grew it in 3, but all of those are just old cases with one more dose. In 6 that grew an oxide or a nitride, it grew no metal, but nothing else either. For 7 precursors, its temperatures of decomposition were a mean 219 K from the published ones (42% of the absolute temperature; +162 K with its sign), or 120 K (23%; +40 K) if their carbon can become graphite, against 85 K for guessing their median. Many of the published ones are only upper bounds, and one is disputed. On the old cases, which are no test of the changes, it grew the metal in 19 of the 24 that did (RPBE in 4, and rev-vdW-DF2 in 2 if every adsorbate crowds every other), and wrongly in 3 of the 11 that didn't. It was off by 78 K (16%; +58 K) in 18 lowest reported temperatures of growth, against 47 K for guessing, and by 267 K (50%; +255 K) in 8 of decomposition, or 126 K (24%; +37 K) with graphite, against 86 K. Temperatures outside 50 to 650 °C count as those ends, and without graphite 9 of the 15 precursors didn't decompose below 650 °C. Most of the processes that grew the metal burn the ligands of Ru, Rh or Ir, and none confirms the model's growth from a chloride, or of a silicide or an aluminide. The model also missed our pass mark on published processes for Co, Cu, Ni, Pt, W and four nitrides, with no silicide or aluminide among them. They were listed beforehand, but the model was then changed after runs on closely related cycles, and a few weren't calculated. In rev-vdW-DF2 it grew the metal in 13 of 15 that did (7 if every adsorbate crowds every other, and 4 in RPBE), though two of those were only a Cu precursor's own decomposition. The count stayed at 13 until more of nitrogen's steps were added, which made it 14, but that came after these results had been seen, so the gain is no test. It grew the metal in just 2 of 12 more that had been set aside as poorer tests. It grew a conducting nitride in 2 of 10 that did, and only from 450 °C. Of 28 that gave an oxide, another nitride or nothing, it wrongly grew the conductor in 11 (4 with that crowding), and nothing in 14. With O₂ or O₃ as the only co-reactant, all 12 processes of Co, Cu, Ni and W really gave oxides, but it gave the metal in 7. It was off by a mean 122 K (23% of the absolute temperature; +89 K with its sign) in 11 lowest reported temperatures of growth, most of all on the nitrides, against 79 K for guessing their median. In 11 temperatures of decomposition, many only bounds and none on Cu or Ni, it was off by 264 K (51%; +264 K), or 135 K (26%; +84 K) with graphite, against 66 K. Those figures count as 650 °C the 2 that didn't grow below that, and the 7 that didn't decompose (1 with graphite)."], "members": [{"member": "CoSi₂(110)", "note": "No temperature can be given in RPBE. With shared crowding, none. Any metal from the precursor by itself grows at this compound face's rates, though it would soon cover the face, so such growth may be false. The precursor's carbon has no sink in the model's main runs, so any that stays shuts the face, and limits the growth by assumption. A lack of deposition by the precursor alone, or a window's upper end, is therefore no sign that it's stable. In the other limit, if its carbon can also become graphite with no barrier, which may be too easy, the precursor alone first goes on depositing at 400 °C in rev-vdW-DF2. Only bare C atoms and chains become graphite, so any other fragments can jam the face, and delay that by over 100 K.", "rev-vdW-DF2": 673.0, "r²SCAN+rVV10": 648.0, "optB88-vdW": 698.0}, {"member": "CoSi₂(111)", "note": "No temperature can be given in RPBE. With shared crowding, none. Any metal from the precursor by itself grows at this compound face's rates, though it would soon cover the face, so such growth may be false. The precursor's carbon has no sink in the model's main runs, so any that stays shuts the face, and limits the growth by assumption. A lack of deposition by the precursor alone, or a window's upper end, is therefore no sign that it's stable. In the other limit, if its carbon can also become graphite with no barrier, which may be too easy, the precursor alone first goes on depositing at 350 °C in rev-vdW-DF2. Only bare C atoms and chains become graphite, so any other fragments can jam the face, and delay that by over 100 K.", "rev-vdW-DF2": 623.0, "r²SCAN+rVV10": 623.0, "optB88-vdW": 573.0}], "agreement": {"margin": 25.0, "all methods": {"on_each_member's_sign": {"agree": 2, "disagree": 0}, "on_each_pair's_order": {"agree": 0, "disagree": 0, "too_close_to_tell": 1}}, "r²SCAN+rVV10 against rev-vdW-DF2": {"on_each_member's_sign": {"agree": 2, "disagree": 0}, "on_each_pair's_order": {"agree": 0, "disagree": 0, "too_close_to_tell": 1}, "mean_difference": -12.5, "mean_absolute_difference_as_percent_of_the_mean_size": 1.9, "mean_absolute_difference_in_changes_between_members_as_percent_of_their_mean_size": 50.0}, "optB88-vdW against rev-vdW-DF2": {"on_each_member's_sign": {"agree": 2, "disagree": 0}, "on_each_pair's_order": {"agree": 1, "disagree": 0}, "mean_difference": -12.5, "mean_absolute_difference_as_percent_of_the_mean_size": 5.8, "mean_absolute_difference_in_changes_between_members_as_percent_of_their_mean_size": 150.0}}}, {"quantity": "the width of the film's window of self-limited growth up to 400 °C, in K (25 for each temperature in it)", "methods_and_checks": ["Our own mean-field simulations of thermal ALD on one face of the film, every 25 °C from 50 to 650 °C, with rate constants from plane-wave DFT: rev-vdW-DF2's structures and vibrations, and each functional's single points. Doses are 10 Pa of the precursor for 2 s and 100 Pa of each co-reactant for 10 s. optB88-vdW is close kin to rev-vdW-DF2, and RPBE has no dispersion, which can give a molecule a false barrier to landing. The model has only the film's own surface and buries free carbon only where a quantity says so, so it can miss the decomposition that ends a real window. It assumes that by-products never return, so that an uphill cycle can run, that a dose of Si or B limits itself, and that just one layer of a compound film can react in a cycle, and mixes freely. It also assumes that H and a co-reactant's own species don't crowd the precursor's, though in DFT's layers they do. Many windows rest on that, so a note gives rev-vdW-DF2's value with shared crowding where it differs. Each cycle has its own list of steps, whose choice can change a carbon-bearing precursor's growth hundreds of times, and decide whether there is any. A full layer can jam, since a step's products need their whole size in it, which can give a false lack of growth. Growth can be very sensitive to those sizes: making one residue 7% smaller cut one cycle's a hundredfold, and giving fragments that differ only in H their own sizes, in place of one, moved some onsets by over 200 K, in several functionals alike. Growth counts as the film's where it's near its composition, the precursor doesn't go on depositing with its residues, and no one foreign solid stays favoured, with over one atom a nm² of its foreign elements on the face, through all the doses (in unlimited growth, the precursor's) of the last cycle, or of most of the last ones where they swing. One usually is after some dose, so a real film may be impure. Growth doesn't count as self-limited where a longer dose of the precursor, or of a co-reactant with Al or Zn, was found to raise the deposit steeply, to several layers. All four functionals put every checked deposition from a halide, a carbonyl or RuO4 too far uphill, by about half of its enthalpy's mean size, so a lack of growth, or etching, may be false even where they agree. This model missed our pass mark against published processes (70% of each outcome right, and temperatures within 50 K, better than guessing their median and 75% in order). So did an earlier version, whose cases guided its changes. It ran at its own doses, on flat faces, and is fitted to no case, but wasn't built blind to any. Growth counted, self-limited or not, at any temperature that the paper tried, unless one foreign solid stayed favoured. The figures are rev-vdW-DF2's. Its new cases are too few for a pass. Of 6 processes that grew the metal, it grew it in 3, but all of those are just old cases with one more dose. In 6 that grew an oxide or a nitride, it grew no metal, but nothing else either. For 7 precursors, its temperatures of decomposition were a mean 219 K from the published ones (42% of the absolute temperature; +162 K with its sign), or 120 K (23%; +40 K) if their carbon can become graphite, against 85 K for guessing their median. Many of the published ones are only upper bounds, and one is disputed. On the old cases, which are no test of the changes, it grew the metal in 19 of the 24 that did (RPBE in 4, and rev-vdW-DF2 in 2 if every adsorbate crowds every other), and wrongly in 3 of the 11 that didn't. It was off by 78 K (16%; +58 K) in 18 lowest reported temperatures of growth, against 47 K for guessing, and by 267 K (50%; +255 K) in 8 of decomposition, or 126 K (24%; +37 K) with graphite, against 86 K. Temperatures outside 50 to 650 °C count as those ends, and without graphite 9 of the 15 precursors didn't decompose below 650 °C. Most of the processes that grew the metal burn the ligands of Ru, Rh or Ir, and none confirms the model's growth from a chloride, or of a silicide or an aluminide. The model also missed our pass mark on published processes for Co, Cu, Ni, Pt, W and four nitrides, with no silicide or aluminide among them. They were listed beforehand, but the model was then changed after runs on closely related cycles, and a few weren't calculated. In rev-vdW-DF2 it grew the metal in 13 of 15 that did (7 if every adsorbate crowds every other, and 4 in RPBE), though two of those were only a Cu precursor's own decomposition. The count stayed at 13 until more of nitrogen's steps were added, which made it 14, but that came after these results had been seen, so the gain is no test. It grew the metal in just 2 of 12 more that had been set aside as poorer tests. It grew a conducting nitride in 2 of 10 that did, and only from 450 °C. Of 28 that gave an oxide, another nitride or nothing, it wrongly grew the conductor in 11 (4 with that crowding), and nothing in 14. With O₂ or O₃ as the only co-reactant, all 12 processes of Co, Cu, Ni and W really gave oxides, but it gave the metal in 7. It was off by a mean 122 K (23% of the absolute temperature; +89 K with its sign) in 11 lowest reported temperatures of growth, most of all on the nitrides, against 79 K for guessing their median. In 11 temperatures of decomposition, many only bounds and none on Cu or Ni, it was off by 264 K (51%; +264 K), or 135 K (26%; +84 K) with graphite, against 66 K. Those figures count as 650 °C the 2 that didn't grow below that, and the 7 that didn't decompose (1 with graphite)."], "members": [{"member": "CoSi₂(110)", "note": "Any metal from the precursor by itself grows at this compound face's rates, though it would soon cover the face, so such growth may be false. The precursor's carbon has no sink in the model's main runs, so any that stays shuts the face, and limits the growth by assumption. A lack of deposition by the precursor alone, or a window's upper end, is therefore no sign that it's stable. In the other limit, if its carbon can also become graphite with no barrier, which may be too easy, the precursor alone first goes on depositing at 400 °C in rev-vdW-DF2. Only bare C atoms and chains become graphite, so any other fragments can jam the face, and delay that by over 100 K.", "rev-vdW-DF2": 0.0, "r²SCAN+rVV10": 0.0, "optB88-vdW": 0.0, "RPBE": 0.0}, {"member": "CoSi₂(111)", "note": "Any metal from the precursor by itself grows at this compound face's rates, though it would soon cover the face, so such growth may be false. The precursor's carbon has no sink in the model's main runs, so any that stays shuts the face, and limits the growth by assumption. A lack of deposition by the precursor alone, or a window's upper end, is therefore no sign that it's stable. In the other limit, if its carbon can also become graphite with no barrier, which may be too easy, the precursor alone first goes on depositing at 350 °C in rev-vdW-DF2. Only bare C atoms and chains become graphite, so any other fragments can jam the face, and delay that by over 100 K.", "rev-vdW-DF2": 0.0, "r²SCAN+rVV10": 0.0, "optB88-vdW": 0.0, "RPBE": 0.0}], "agreement": {"margin": 25.0, "all methods but RPBE": {"on_each_member's_sign": {"agree": 0, "disagree": 0, "too_close_to_tell": 2}, "on_each_pair's_order": {"agree": 0, "disagree": 0, "too_close_to_tell": 1}}, "all methods": {"on_each_member's_sign": {"agree": 0, "disagree": 0, "too_close_to_tell": 2}, "on_each_pair's_order": {"agree": 0, "disagree": 0, "too_close_to_tell": 1}}, "r²SCAN+rVV10 against rev-vdW-DF2": {"on_each_member's_sign": {"agree": 0, "disagree": 0, "too_close_to_tell": 2}, "on_each_pair's_order": {"agree": 0, "disagree": 0, "too_close_to_tell": 1}, "mean_difference": 0.0, "mean_absolute_difference_as_percent_of_the_mean_size": null, "mean_absolute_difference_in_changes_between_members_as_percent_of_their_mean_size": null}, "optB88-vdW against rev-vdW-DF2": {"on_each_member's_sign": {"agree": 0, "disagree": 0, "too_close_to_tell": 2}, "on_each_pair's_order": {"agree": 0, "disagree": 0, "too_close_to_tell": 1}, "mean_difference": 0.0, "mean_absolute_difference_as_percent_of_the_mean_size": null, "mean_absolute_difference_in_changes_between_members_as_percent_of_their_mean_size": null}, "RPBE against rev-vdW-DF2": {"on_each_member's_sign": {"agree": 0, "disagree": 0, "too_close_to_tell": 2}, "on_each_pair's_order": {"agree": 0, "disagree": 0, "too_close_to_tell": 1}, "mean_difference": 0.0, "mean_absolute_difference_as_percent_of_the_mean_size": null, "mean_absolute_difference_in_changes_between_members_as_percent_of_their_mean_size": null}}}]}